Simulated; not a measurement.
{"series": "Wet etching by H₃O⁺ (hydrolysis), with 4 further water molecules: M(OH)₂(H₂O)–PH₂", "what_changes": "the element M", "about": "These values are gathered from the members' own records, and the series may have further members that aren't given here. A pair of members is compared in the methods that have both. The methods disagree on it if two put it in opposite orders, each by more than any stated margin, and it's otherwise too close to tell if one is within that margin. Signs are counted likewise. A percentage is null where the mean size is within the margin. Agreement between methods doesn't show that they're right.", "quantities": [{"quantity": "the free-energy barrier at 25 °C, in kJ/mol, as the largest rise from the separate reactants, their complex or an intermediate", "methods_and_checks": ["Each cluster is a free molecule, whose name gives the bond that breaks after a dash, or as atoms 1 and 2 of its SMILES, and one step's rate isn't a film's etch rate. The functionals' values are def2-TZVPD single points by PySCF 2.15.1, in SMD water unless another continuum is named, on B3LYP-D4's structures, which a learned potential proposed, and with B3LYP-D4's vibrations. Any CCSD(T) is Psi4 1.11's DLPNO, with MP2's correction to the basis limit and ωB97M-V's solvation. The separate reactants are the cluster alone, and the etchant with its waters, each at 1 mol/L but for water, which is pure. Every method's barrier is along the path whose top is the lowest found by ωB97M-V, though it may start from a minimum beside that path, and every method's highest free energy is on that same path, which needn't be the lowest by the other methods. These calculations missed their check against measurements. ωB97M-V's barriers are 13 kJ/mol (17%) off on average for molecules in water, and order 49 of 53 clearly different pairs rightly, but its differences are about as far off as the measured ones are large. Against films' etch rates it's 27 kJ/mol (30%) off for Si, Ge and their compounds, and 44 (54%) too low for metals' oxides. It orders only 24 of 35 clear pairs of films rightly, and wrongly makes nitride faster than silica in dilute HF, and Ge slower than Si in H₂O₂.", "A metal starts with at most four neighbours here, fewer than it has in many solids, and so may react far more easily than its film. Its levels include its uptake of water, which is taken to be fast, so they aren't like for like with a nonmetal's. It can take up only the case's own few waters, which it shares with any second metal, so it may still have too few.", "Water's own path also runs in such a bath, so a barrier above water's doesn't mean that this etchant slows the step."], "members": [{"member": "Ga(OH)₂(H₂O)–PH₂", "note": "Hydrolysis.", "ωB97M-V": 70.5, "PBE0-D3(BJ)": 57.0, "r²SCAN-D4": 54.1, "LC-ωPBE-D3(BJ)": 54.5, "ωB97M-V in C-PCM": 67.7}, {"member": "In(OH)₂(H₂O)–PH₂", "note": "Hydrolysis.", "ωB97M-V": 95.9, "PBE0-D3(BJ)": 83.3, "r²SCAN-D4": 79.3, "LC-ωPBE-D3(BJ)": 77.9, "ωB97M-V in C-PCM": 99.8}], "agreement": {"margin": 4.0, "all methods": {"on_each_member's_sign": {"agree": 2, "disagree": 0}, "on_each_pair's_order": {"agree": 1, "disagree": 0}}, "PBE0-D3(BJ) against ωB97M-V": {"on_each_member's_sign": {"agree": 2, "disagree": 0}, "on_each_pair's_order": {"agree": 1, "disagree": 0}, "mean_difference": -13.1, "mean_absolute_difference_as_percent_of_the_mean_size": 15.7, "mean_absolute_difference_in_changes_between_members_as_percent_of_their_mean_size": 3.5}, "r²SCAN-D4 against ωB97M-V": {"on_each_member's_sign": {"agree": 2, "disagree": 0}, "on_each_pair's_order": {"agree": 1, "disagree": 0}, "mean_difference": -16.5, "mean_absolute_difference_as_percent_of_the_mean_size": 19.8, "mean_absolute_difference_in_changes_between_members_as_percent_of_their_mean_size": 0.8}, "LC-ωPBE-D3(BJ) against ωB97M-V": {"on_each_member's_sign": {"agree": 2, "disagree": 0}, "on_each_pair's_order": {"agree": 1, "disagree": 0}, "mean_difference": -17.0, "mean_absolute_difference_as_percent_of_the_mean_size": 20.4, "mean_absolute_difference_in_changes_between_members_as_percent_of_their_mean_size": 7.9}, "ωB97M-V in C-PCM against ωB97M-V": {"on_each_member's_sign": {"agree": 2, "disagree": 0}, "on_each_pair's_order": {"agree": 1, "disagree": 0}, "mean_difference": 0.55, "mean_absolute_difference_as_percent_of_the_mean_size": 4.0, "mean_absolute_difference_in_changes_between_members_as_percent_of_their_mean_size": 26.4}}}, {"quantity": "the path's highest free energy above the separate reactants at 25 °C, in kJ/mol", "methods_and_checks": ["Each cluster is a free molecule, whose name gives the bond that breaks after a dash, or as atoms 1 and 2 of its SMILES, and one step's rate isn't a film's etch rate. The functionals' values are def2-TZVPD single points by PySCF 2.15.1, in SMD water unless another continuum is named, on B3LYP-D4's structures, which a learned potential proposed, and with B3LYP-D4's vibrations. Any CCSD(T) is Psi4 1.11's DLPNO, with MP2's correction to the basis limit and ωB97M-V's solvation. The separate reactants are the cluster alone, and the etchant with its waters, each at 1 mol/L but for water, which is pure. Every method's barrier is along the path whose top is the lowest found by ωB97M-V, though it may start from a minimum beside that path, and every method's highest free energy is on that same path, which needn't be the lowest by the other methods. These calculations missed their check against measurements. ωB97M-V's barriers are 13 kJ/mol (17%) off on average for molecules in water, and order 49 of 53 clearly different pairs rightly, but its differences are about as far off as the measured ones are large. Against films' etch rates it's 27 kJ/mol (30%) off for Si, Ge and their compounds, and 44 (54%) too low for metals' oxides. It orders only 24 of 35 clear pairs of films rightly, and wrongly makes nitride faster than silica in dilute HF, and Ge slower than Si in H₂O₂.", "A metal starts with at most four neighbours here, fewer than it has in many solids, and so may react far more easily than its film. Its levels include its uptake of water, which is taken to be fast, so they aren't like for like with a nonmetal's. It can take up only the case's own few waters, which it shares with any second metal, so it may still have too few.", "Water's own path also runs in such a bath, so a barrier above water's doesn't mean that this etchant slows the step."], "members": [{"member": "Ga(OH)₂(H₂O)–PH₂", "ωB97M-V": 47.0, "PBE0-D3(BJ)": 27.9, "r²SCAN-D4": 24.9, "LC-ωPBE-D3(BJ)": 34.5, "ωB97M-V in C-PCM": 37.0}, {"member": "In(OH)₂(H₂O)–PH₂", "ωB97M-V": 48.0, "PBE0-D3(BJ)": 36.0, "r²SCAN-D4": 28.2, "LC-ωPBE-D3(BJ)": 35.6, "ωB97M-V in C-PCM": 35.3}], "agreement": {"margin": 4.0, "all methods": {"on_each_member's_sign": {"agree": 2, "disagree": 0}, "on_each_pair's_order": {"agree": 0, "disagree": 0, "too_close_to_tell": 1}}, "PBE0-D3(BJ) against ωB97M-V": {"on_each_member's_sign": {"agree": 2, "disagree": 0}, "on_each_pair's_order": {"agree": 0, "disagree": 0, "too_close_to_tell": 1}, "mean_difference": -15.6, "mean_absolute_difference_as_percent_of_the_mean_size": 32.7, "mean_absolute_difference_in_changes_between_members_as_percent_of_their_mean_size": null}, "r²SCAN-D4 against ωB97M-V": {"on_each_member's_sign": {"agree": 2, "disagree": 0}, "on_each_pair's_order": {"agree": 0, "disagree": 0, "too_close_to_tell": 1}, "mean_difference": -21.0, "mean_absolute_difference_as_percent_of_the_mean_size": 44.1, "mean_absolute_difference_in_changes_between_members_as_percent_of_their_mean_size": null}, "LC-ωPBE-D3(BJ) against ωB97M-V": {"on_each_member's_sign": {"agree": 2, "disagree": 0}, "on_each_pair's_order": {"agree": 0, "disagree": 0, "too_close_to_tell": 1}, "mean_difference": -12.4, "mean_absolute_difference_as_percent_of_the_mean_size": 26.2, "mean_absolute_difference_in_changes_between_members_as_percent_of_their_mean_size": null}, "ωB97M-V in C-PCM against ωB97M-V": {"on_each_member's_sign": {"agree": 2, "disagree": 0}, "on_each_pair's_order": {"agree": 0, "disagree": 0, "too_close_to_tell": 1}, "mean_difference": -11.4, "mean_absolute_difference_as_percent_of_the_mean_size": 23.9, "mean_absolute_difference_in_changes_between_members_as_percent_of_their_mean_size": null}}}]}